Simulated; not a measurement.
{"formula": "Ra2AgBr6", "space_group": "P2_1/c", "property": "Bader charges", "method": {"name": "r²SCAN+rVV10, with Bader's analysis of the density", "program": "our DFT code", "known_error": "In our tests on over 100 crystals, our DFT code's and VASP's mean charges of an element differed by 0.01 e in the median, and by about 0.3 e at most, in perchlorates, where our DFT code's match a calculation with all the electrons."}, "notes": ["Sites are numbered by element in the order of the structure's list, and are given only where an element's atoms differ by 0.05 e or more.", "A Bader charge is not an oxidation state: in a salt it's usually smaller, and in an alloy it also counts how the atoms share the space.", "Our own script averages the atoms' charges, and gives any maximum of the density on a bond between two like atoms of a non-metal or metalloid to those atoms.", "The values leave out spin–orbit coupling.", "The remaining notes are on the crystal's structure and ground state.", "Nearly all the compounds of Ra from which the hull is built are copies of like elements' compounds, so a missing competing phase is likelier than usual.", "Without a U, the gap in r²SCAN+rVV10 of a compound with moments on an open d shell can be several times too narrow.", "r²SCAN+rVV10 can choose the wrong magnetic order, or give one to a crystal that really has none."], "caution": "The crystal's structure or ground state is in some doubt; see the notes after the results.", "structure": {"cell": {"a": 6.804, "b": 8.811, "c": 12.185, "beta": 123.11}, "sites": [["Ag", "2a", 0, 0, 0], ["Ra", "4e", 0.2961, 0.1133, 0.7381], ["Br", "4e", 0.1707, 0.0104, 0.2503], ["Br", "4e", 0.2203, 0.6825, 0.0471], ["Br", "4e", 0.3683, 0.1589, 0.0405]], "relaxed_in": "r²SCAN+rVV10", "starting_structure": "a guess, made by putting other elements into another crystal's structure, with its cell estimated from like compounds, by learned potentials and a fit to DFT's volumes"}, "values": {"mean_charges_e": {"Ag": 0.64, "Ra": 1.61, "Br": -0.64}, "charges_of_unlike_sites_e": {"Br1": -0.58, "Br2": -0.75, "Br3": -0.6}, "mean_basin_volumes_Å3": {"Ag": 18.1, "Ra": 30.7, "Br": 37.6}}, "ground_state": {"method": "r²SCAN+rVV10", "program": "our DFT code", "energy_above_hull_meV_per_atom": 13, "magnetic_order": "ferromagnetic", "kind_of_order_is_decided_in_this_method": false}, "notes_on_the_results": {"notes": ["The remaining notes are on the crystal's structure and ground state.", "The magnetic order is undecided, since the lowest states are too close to rank with confidence.", "The gap depends on the order: in r²SCAN+rVV10 and on the same k-points, another state, with opposed spins and no net moment, has a gap that is 0.10 eV wider."]}, "run_times": {"this_property": ["Our DFT code, r²SCAN+rVV10 single point with Bader charges (18 atoms, 72 k-points, spin-polarised): 99 s on 16 vCPUs (Intel Xeon)."]}}